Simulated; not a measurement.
{"property": "binding of a point defect to a dislocation", "host": "Ru", "host_structure": "hcp", "dislocation": "prismatic ⟨a⟩ edge dislocation", "burgers_vector": "1/3⟨11-20⟩, 2.69 Å long", "line": "[0001]", "glide_plane": "{1-100}", "defect": "Ge in place of Ru", "series": ["Substitutes for Ru, and its vacancy, at the prismatic ⟨a⟩ edge dislocation in Ru, by defect", "Ge in place of Ru at the dislocations of Ru, by dislocation", "Substitutional Ge at the prismatic ⟨a⟩ edge dislocation in hcp elements, by host"], "definition": "The defect's energy in the perfect crystal less that at its best place found at the core, each over the same cell without it, so that a positive value means attraction. The defect is defined by the atoms added and removed, and may take any shape.", "cell": "A periodic cell of 648 atoms, 8.5 Å long along the line, has two straight dislocations of opposite sign. Each lies 21 Å from the nearest other, and the cell was strained to cancel its mean normal stresses across the line, which leaves shear stresses of up to 0.3 GPa. Like dislocations repeat every 37 Å on a glide plane, which makes a split or spread core narrower than a lone one. One dislocation takes the defect.", "method": "Plane-wave PAW DFT in our DFT code, at 0 K, with no vibrations or spin–orbit coupling. Every run has a cutoff of 330 eV (the middle of its fade, and below the program's default for many elements), with our DFT code's larger frozen core for Ru, and Gaussian smearing of 0.25 eV. PBEsol relaxed the structures, at its own lattice. The values in r²SCAN and RPBE are single points on those, scaled to each one's own volume. Each supercell's energy follows our DFT code's search for lower electronic states, magnetic ones included. The reference is a perfect supercell of 256 atoms with the same length along the line. Forces are under 0.02 eV/Å, with the atoms over 11 Å across the line from the defect held, on a 1×1×2 k-mesh that is shifted by a quarter step. Half-shifted meshes of 2×2×7 and 3×3×7 in the two cells, run from the same moments with no new search, change PBEsol's binding by +0.02 eV, which is added to each method's value. They also decide between places within 0.08 eV.", "search": "At the core the learned potential PET-MAD made 47 relaxations, from unlike sites and from random leaps. DFT relaxed 5 structures: the lowest of those and some sites picked for their strain or bonding. The perfect crystal was searched likewise, with 1 in DFT.", "known_errors": "This kind of calculation narrowly missed its check against measurements. r²SCAN gave 9 of 13 bindings within a factor of 1.5 (median error 18%), while H in Al, N in Fe, O in Ta and Ag in Al were 36 to 70% too weak. Differences between like cases had 13 of 16 signs right, but a median error of 53%, where 50% was allowed. That covers only the hosts Al, Fe, Ni, Cu, Ag, Ta and W. In a test with embedded-atom potentials, this cell bound a vacancy 27% more strongly in Mg and 57% more strongly in Zr than a cell over twice as wide. In 5 DFT repeats, a line at least half as long again changed the binding by 0.015 eV (3%) on average. In 11 random cases, a search twice as wide and from another seed changed none by over 0.03 eV (3%). On nine bindings in Al, Cu, Mo and W, eight of them in smaller cells, r²SCAN in VASP differed by 0.012 eV (2%) on average, and by at most 0.035 eV (9%). On 27 in Al, Nb and Ta it differed by 0.029 eV (4%) on average, and most for Fe, whose moments differed too: by 0.12 eV (14%) in Ta, and by 0.23 eV in Nb, where our DFT code found no binding. In 58 tests of r²SCAN, PBEsol and RPBE on small cells, these settings gave forces within 0.5% of those at 600 eV with the default cores.", "binding_energy_eV": {"PBEsol": 1.36, "r²SCAN": 1.32, "RPBE": 1.23}, "agreement": "All find attraction. They span 0.13 eV, or 10% of their mean size.", "by_place": {"about": "PBEsol's binding at each unlike place that it relaxed, on the relaxations' mesh, plus the finer meshes' change of the best place's binding. So the other rows can be 0.1 eV off.", "columns": ["x from the core's middle (Å)", "y", "the clean site's volume (% over the crystal's)", "nearest atoms", "binding (eV)"], "rows": [[0.4, -0.5, 3.6, "9 Ru at 2.38–2.68 Å", 1.36], [0.6, 2.1, 11.1, "9 Ru at 2.42–2.92 Å", 1.33], [-1.0, 1.3, 21.2, "11 Ru at 2.54–3.06 Å", 1.17], [0.5, -3.7, -5.0, "12 Ru at 2.56–2.72 Å", 0.14], [16.1, 0.2, 0.0, "12 Ru at 2.65–2.73 Å", 0.02, "between the dislocations"]]}, "structures_in_PBEsol": {"about": "Of the main states. Atoms are given in Å from the guest, with z along the line, and at the core y normal to {1-100}. The crystal's nearest neighbours are 2.66 Å apart. A Löwdin charge depends on its basis, and suits only a comparison of the two places.", "clean_core": {"atoms_unlike_the_crystal's_by_common_neighbour_analysis_in_4.25_ang_of_line": {"bcc": 1, "other": 9}}, "at_the_core": {"ang_from_the_core's_middle": 0.7, "side": "the extra half-plane's (compressed)", "clean_site's_Voronoi_volume_percent_over_the_crystal's": 3.6, "nearest_atoms": "9 Ru at 2.38–2.68 Å", "ang_off_its_site": 0.13, "host_atoms_that_moved_over_0.3_bonds": 0, "Lowdin_charge_e": -0.38, "moment_added_to_the_cell_muB": 0.0, "atoms": ["Ge 0.00 0.00 0.00", "Ru -2.38 0.10 0.00", "Ru 2.39 0.15 0.00", "Ru 0.21 2.44 0.00", "Ru 1.25 -0.80 -2.18", "Ru -1.22 -0.84 2.18", "Ru 1.25 -0.80 2.18", "Ru -1.22 -0.84 -2.18", "Ru 1.30 -2.34 0.00", "Ru -1.24 -2.38 0.00", "Ru -1.58 1.73 2.15", "Ru -1.57 1.73 -2.16", "Ru 1.88 1.72 2.14", "Ru 1.88 1.72 -2.14", "Ru 0.04 -3.14 2.13", "Ru 0.04 -3.14 -2.13", "Ru -3.03 2.53 0.00"]}, "in_the_perfect_crystal": {"nearest_atoms": "12 Ru at 2.65–2.72 Å", "ang_off_its_site": 0.0, "host_atoms_that_moved_over_0.3_bonds": 0, "Lowdin_charge_e": -0.41, "moment_added_to_the_cell_muB": 0.0, "atoms": ["Ge 0.00 0.00 0.00", "Ru -1.35 -0.78 -2.15", "Ru -1.35 -0.78 2.15", "Ru 1.35 -0.78 2.15", "Ru 0.00 1.56 2.15", "Ru 1.35 -0.78 -2.15", "Ru 0.00 1.56 -2.15", "Ru 2.71 0.01 0.00", "Ru 1.35 -2.36 0.00", "Ru 1.36 2.35 0.00", "Ru -1.37 2.35 0.00", "Ru -1.35 -2.36 0.00", "Ru -2.72 0.01 0.00", "Ru 0.00 -3.11 2.13", "Ru -2.69 1.56 2.13", "Ru -2.69 1.56 -2.13", "Ru 0.00 -3.11 -2.13", "Ru 2.69 1.56 -2.13", "Ru 2.70 1.56 2.13"]}}, "run_times": ["PBEsol relaxation of the host alone in the dipole's cell, with a search for lower electronic states, in our DFT code (648 atoms): 195 s on one H200.", "a search of a defect's sites and shapes, with the learned potential PET-MAD, 2 runs (256 to 648 atoms): 58 to 130 s each on 16 vCPUs (Intel Xeon).", "PBEsol relaxation of the defect in the dipole's cell, with a search for lower electronic states, in our DFT code, 5 runs (648 atoms): 138 to 156 s each on one H200.", "PBEsol single point of the host alone in the dipole's cell, on a finer mesh, in our DFT code (648 atoms): 81 s on one H200.", "PBEsol single point of the defect in the dipole's cell, on a finer mesh, in our DFT code, 2 runs (648 atoms): 78 to 81 s each on one H200.", "r²SCAN single point of the defect in the dipole's cell, with a search for lower electronic states, in our DFT code (648 atoms): 273 s on one H200.", "r²SCAN single point of the host alone in the dipole's cell, with a search for lower electronic states, in our DFT code (648 atoms): 259 s on one H200.", "RPBE single point of the defect in the dipole's cell, with a search for lower electronic states, in our DFT code (648 atoms): 137 s on one H200.", "RPBE single point of the host alone in the dipole's cell, with a search for lower electronic states, in our DFT code (648 atoms): 136 s on one H200.", "PBEsol relaxation of the host alone in the perfect supercell, with a search for lower electronic states, in our DFT code (256 atoms): 602 s on 16 vCPUs (AMD EPYC).", "PBEsol relaxation of the defect in the perfect supercell, with a search for lower electronic states, in our DFT code (256 atoms): 1,148 s on 16 vCPUs (AMD EPYC).", "PBEsol single point of the host alone in the perfect supercell, on a finer mesh, in our DFT code (256 atoms): 25 s on one H200.", "PBEsol single point of the defect in the perfect supercell, on a finer mesh, in our DFT code (256 atoms): 24 s on one H200.", "r²SCAN single point of the defect in the perfect supercell, with a search for lower electronic states, in our DFT code (256 atoms): 1,237 s on 16 vCPUs (AMD EPYC).", "r²SCAN single point of the host alone in the perfect supercell, with a search for lower electronic states, in our DFT code (256 atoms): 907 s on 16 vCPUs (AMD EPYC).", "RPBE single point of the defect in the perfect supercell, with a search for lower electronic states, in our DFT code (256 atoms): 785 s on 16 vCPUs (Intel Xeon).", "RPBE single point of the host alone in the perfect supercell, with a search for lower electronic states, in our DFT code (256 atoms): 582 s on 16 vCPUs (AMD EPYC)."]}